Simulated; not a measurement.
{"material": "F-43m BeTe(110) on Fd-3m Si(110)", "family": "junctions of semiconductors and insulators", "design": {"substrate": "Si", "film": "BeTe", "fit": 1}, "method": "One abrupt interface between two stoichiometric slabs in vacuum, at 0 K, with the film strained to the substrate. Indices are on the axes of each space group's standard setting. Each crystal was relaxed beforehand in r²SCAN+rVV10 in VASP. The learned potential PET-MAD ranked its faces and endings, and with D3 chose the arrangement, and but for magnetic metals and some other magnets set the film's thinning and inner displacements and each slab's far face, which DFT holds as they are. r²SCAN+rVV10 in our DFT code (PAW, 480 eV, dipole correction) relaxed up to 6 Å on each side of the interface, and the same atoms of each slab alone, for up to three pairs of endings. The values are those of the pair with the highest work of separation less the cost of its two cuts, which is the potential's less what the bare slabs gain in DFT. Band edges are those of the unstrained bulk crystals in HSE06, plus any spin–orbit shift from r²SCAN in VASP, lined up by the atoms' potentials in each slab's middle, and followed to the interface along any field there.", "check_against_measurements": {"summary": "The valence offsets were compared with published measurements on 103 pairs, whatever face was measured, and the conduction offsets on 40, many of them derived from measured gaps. They were 0.91 and 0.93 eV off (root mean square). Half of the valence offsets were within 0.38 eV, but 19 missed by over 1 eV, and the worst by 3.9 eV. Sorted afterwards, those with a face that is said to be made neutral by a partly filled plane, or with a warning of a field, did no better than predicting no change, and those with a gap of over 6 eV were about 1.2 eV off. The work and the dipole are unchecked. About a fifth of the library was added after this comparison: most of its magnets, ordered alloys and semimetals, every crystal of over 24 atoms, and those with Pr, Nd or a noble gas.", "properties": {"valence offset": {"bar": "missed, with a mean error in a change of 0.92 eV, against a bar of 0.35 and 1.76 for predicting no change", "least_change_taken_as_resolved": "0.95 eV"}, "conduction offset": {"bar": "missed, with a mean error in a change of 0.70 eV, against a bar of 0.35 and 1.42 for predicting no change", "least_change_taken_as_resolved": "0.95 eV"}}}, "known_limit": "Our DFT code often warns that a k-mesh, which is shifted off Γ, lacks the crystal's symmetry. For 107 bulk crystals with that warning, the HSE06 gaps were within 0.1 eV of VASP's. Its effect on the slabs is untested.", "warnings": ["Nothing tests how far the two crystals would react in time, or whether this interface could be grown. Other faces, endings or oxygen contents can give very different values."], "caution": "Some of these results are doubtful; see the notes after them.", "substrate": {"formula": "Si", "space_group": "Fd-3m", "lattice_lengths_A": [5.431, 5.431, 5.431], "face": "(110)", "cells_in_the_ending": 1, "outer_planes_before_relaxing": "Si₂, Si₂ at 1.9 Å", "hse06_gap_eV": 1.12, "r2scan_rvv10_gap_without_spin_orbit_coupling_eV": 0.72, "spin_orbit_coupling_included": false, "bare_ionisation_energy_eV": 5.53, "bare_electron_affinity_eV": 4.41}, "film": {"formula": "BeTe", "space_group": "F-43m", "lattice_lengths_A": [5.645, 5.645, 5.645], "face": "(110)", "cells_in_the_ending": 1, "outer_planes_before_relaxing": "BeTe, BeTe at 2.0 Å", "on_the_relaxed_bare_face": "each element's outermost atom lies at a depth of 0.0 Å for Te and 0.7 Å for Be", "note": "The lattice lengths are the unstrained crystal's, and the bare levels the strained film's.", "hse06_gap_eV": 2.38, "r2scan_rvv10_gap_without_spin_orbit_coupling_eV": 2.3, "spin_orbit_coupling_included": true, "bare_ionisation_energy_eV": 5.24, "bare_electron_affinity_eV": 2.85}, "fit": "2 cells of BeTe(110) on 2 of Si(110), with [1-12] along [1-1-2], in 41.7 Å² and 92 atoms; the film is strained by −3.8% and −3.8% in the plane and +2.2% along its normal", "values": {"valence_offset_eV": -0.33, "conduction_offset_eV": 0.94, "work_of_separation_J_per_m2": 1.98, "shortest_distance_across_A": 2.2, "interface_dipole_eV": -0.62, "alignment": "straddling (type I), with the lower conduction edge in Si and the higher valence edge in Si"}, "standard_errors": {}, "definitions": {"valence_offset_eV": "The film's valence edge less the substrate's.", "conduction_offset_eV": "The film's conduction edge less the substrate's.", "work_of_separation_J_per_m2": "The energy to part the interface into two relaxed slabs, with the film still strained.", "shortest_distance_across_A": "The shortest distance between an atom of the substrate and one of the film.", "interface_dipole_eV": "How far joining raises the film's levels against the substrate's, from where a common vacuum level puts them."}, "search": ["the learned potential PET-MAD, with D3's dispersion, relaxed 32 placings, and has a work of separation of 2.04 J/m² for this one", "Si ends, before relaxing and in one cell of its face, in Si₂, Si₂ at 1.9 Å", "BeTe ends, before relaxing and in one cell of its face, in BeTe, BeTe at 2.0 Å", "the far face of Si, away from the interface, is capped with hydrogen, which the count of atoms includes"], "other_endings": [], "bonding": "shortest distance across 2.20 Å (Be–Si, the film's atom first); contacts within 1.17 times their covalent radii and 0.7 Å of both atoms' shortest: Be–Si 4.8 per nm² at 2.20 Å, Te–Si 4.8 per nm² at 2.59 Å", "structure": {"cell_A": [[3.84, 5.431, 0.0], [-3.84, 5.431, 0.0], [0.0, 0.0, 56.0]], "symbols": "Si Si Si Si Si Si Si Si Si Si Si Si Si Si Si Si Si Si Si Si Si Si Si Si H H Si Si Si Si Si Si Si Si Si Si Si Si Si Si Si Si Si Si Si Si Si Si Si Si H H Be Te Be Te Be Te Be Te Be Te Be Te Be Te Be Te Be Te Be Te Be Te Be Te Be Te Be Te Be Te Be Te Be Te Be Te Be Te Be Te", "substrate_atoms": 52, "positions_from_the_learned_potential_A": [[0.01, 1.35, 7.82], [-1.91, 5.45, 7.82], [1.93, 4.08, 9.71], [0.01, 2.72, 9.72], [0.0, 1.36, 11.63], [-1.92, 5.44, 11.63], [1.92, 4.07, 13.54], [-0.0, 2.72, 13.54], [-0.0, 1.36, 15.46], [-1.92, 5.43, 15.46], [1.92, 4.07, 17.38], [-0.0, 2.72, 17.38], [0.0, 1.36, 19.3], [-1.92, 5.43, 19.3], [1.92, 4.07, 21.22], [0.0, 2.72, 21.22], [0.0, 1.36, 23.14], [-1.92, 5.43, 23.14], [1.92, 4.07, 25.06], [-0.0, 2.71, 25.06], [-0.01, 1.36, 26.99], [-1.93, 5.44, 26.96], [1.91, 3.96, 28.77], [-0.01, 2.63, 28.97], [0.01, 2.22, 6.6], [-1.91, 4.58, 6.6], [0.01, 6.79, 7.82], [1.93, 5.45, 7.82], [-1.91, 4.08, 9.71], [0.01, 8.15, 9.72], [0.0, 6.79, 11.63], [1.92, 5.44, 11.63], [-1.92, 4.07, 13.54], [-0.0, 8.15, 13.54], [0.0, 6.79, 15.46], [1.92, 5.43, 15.46], [-1.92, 4.07, 17.38], [-0.0, 8.15, 17.38], [0.0, 6.79, 19.3], [1.92, 5.43, 19.3], [-1.92, 4.07, 21.22], [0.0, 8.15, 21.22], [0.0, 6.79, 23.14], [1.92, 5.43, 23.14], [-1.92, 4.07, 25.06], [-0.0, 8.14, 25.06], [-0.01, 6.79, 26.99], [1.91, 5.44, 26.96], [-1.93, 3.96, 28.77], [-0.01, 8.06, 28.97], [0.01, 7.65, 6.6], [1.93, 4.58, 6.6], [-1.93, 3.56, 48.71], [-0.01, 2.44, 49.4], [-0.01, 1.3, 47.24], [-1.93, 5.3, 47.12], [-1.93, 3.99, 45.09], [-0.01, 2.58, 45.14], [-0.01, 1.28, 43.09], [-1.93, 5.31, 43.09], [-1.93, 4.0, 41.05], [-0.01, 2.59, 41.05], [-0.01, 1.28, 39.01], [-1.93, 5.31, 39.01], [-1.93, 4.0, 36.97], [-0.01, 2.59, 36.97], [-0.01, 1.29, 34.95], [-1.93, 5.32, 34.93], [-1.93, 4.0, 32.92], [-0.01, 2.59, 32.9], [-0.01, 1.39, 30.8], [-1.93, 5.38, 30.92], [1.91, 3.56, 48.71], [-0.01, 7.87, 49.4], [-0.01, 6.73, 47.24], [1.91, 5.3, 47.12], [1.91, 3.99, 45.09], [-0.01, 8.01, 45.14], [-0.01, 6.71, 43.09], [1.91, 5.31, 43.09], [1.91, 4.0, 41.05], [-0.01, 8.03, 41.05], [-0.01, 6.71, 39.01], [1.91, 5.31, 39.01], [1.91, 4.0, 36.97], [-0.01, 8.03, 36.97], [-0.01, 6.72, 34.94], [1.91, 5.32, 34.94], [1.91, 4.0, 32.92], [-0.01, 8.03, 32.9], [-0.01, 6.82, 30.8], [1.91, 5.38, 30.92]], "relaxed_positions_A": [[0.01, 1.35, 7.82], [-1.91, 5.45, 7.82], [1.93, 4.08, 9.71], [0.01, 2.72, 9.72], [0.0, 1.36, 11.63], [-1.92, 5.44, 11.63], [1.92, 4.07, 13.54], [0.0, 2.72, 13.54], [0.0, 1.36, 15.46], [-1.92, 5.43, 15.46], [1.92, 4.07, 17.38], [0.0, 2.72, 17.38], [0.0, 1.36, 19.3], [-1.92, 5.43, 19.3], [1.92, 4.07, 21.22], [0.0, 2.72, 21.22], [0.0, 1.36, 23.14], [-1.92, 5.43, 23.14], [1.92, 4.07, 25.06], [-0.0, 2.71, 25.07], [-0.01, 1.36, 27.0], [-1.93, 5.44, 26.97], [1.91, 3.95, 28.77], [-0.01, 2.63, 28.98], [0.01, 2.22, 6.6], [-1.91, 4.58, 6.6], [0.01, 6.79, 7.82], [1.93, 5.45, 7.82], [-1.91, 4.08, 9.71], [0.01, 8.15, 9.72], [0.0, 6.79, 11.63], [1.92, 5.44, 11.63], [-1.92, 4.07, 13.54], [0.0, 8.15, 13.54], [0.0, 6.79, 15.46], [1.92, 5.43, 15.46], [-1.92, 4.07, 17.38], [0.0, 8.15, 17.38], [0.0, 6.79, 19.3], [1.92, 5.43, 19.3], [-1.92, 4.07, 21.22], [0.0, 8.15, 21.22], [0.0, 6.79, 23.14], [1.92, 5.43, 23.14], [-1.92, 4.07, 25.06], [-0.0, 8.14, 25.07], [-0.01, 6.79, 27.0], [1.91, 5.44, 26.97], [-1.93, 3.95, 28.77], [-0.01, 8.06, 28.98], [0.01, 7.65, 6.6], [1.93, 4.58, 6.6], [-1.93, 3.58, 48.74], [-0.01, 2.45, 49.43], [-0.01, 1.31, 47.26], [-1.93, 5.31, 47.15], [-1.93, 4.0, 45.12], [-0.01, 2.59, 45.16], [-0.01, 1.3, 43.12], [-1.93, 5.32, 43.12], [-1.93, 4.01, 41.08], [-0.01, 2.61, 41.08], [-0.01, 1.3, 39.04], [-1.93, 5.32, 39.03], [-1.93, 4.01, 36.99], [-0.01, 2.61, 36.99], [-0.01, 1.3, 34.96], [-1.93, 5.33, 34.96], [-1.93, 4.01, 32.93], [-0.01, 2.61, 32.92], [-0.01, 1.39, 30.81], [-1.93, 5.39, 30.93], [1.91, 3.58, 48.74], [-0.01, 7.88, 49.43], [-0.01, 6.74, 47.26], [1.91, 5.31, 47.15], [1.91, 4.0, 45.12], [-0.01, 8.02, 45.16], [-0.01, 6.73, 43.12], [1.91, 5.32, 43.12], [1.91, 4.01, 41.08], [-0.01, 8.04, 41.08], [-0.01, 6.73, 39.04], [1.91, 5.32, 39.03], [1.91, 4.01, 36.99], [-0.01, 8.04, 36.99], [-0.01, 6.73, 34.96], [1.91, 5.33, 34.96], [1.91, 4.01, 32.93], [-0.01, 8.04, 32.92], [-0.01, 6.82, 30.81], [1.91, 5.39, 30.93]], "largest_force_eV_per_A": 0.012}, "notes_on_the_results": {"warnings": ["Alone, the slab of Si has states deep in its gap, as a face that isn't fully reconstructed does. Its bare levels, the dipole and the work may therefore be far from a real surface's, and so may the line-up where the crystals hardly bond."]}, "run_times": ["structure search with the learned potential PET-MAD and D3 (92 atoms): 145 s on 16 vCPUs (AMD EPYC).", "r²SCAN+rVV10 potentials and edges of a bulk crystal in our DFT code, 2 runs (2 atoms): 4 to 5 s each on 16 vCPUs (AMD EPYC, Intel Xeon).", "HSE06 band edges of a bulk crystal in our DFT code, 2 runs (2 atoms): 6 s each on 16 vCPUs (Intel Xeon).", "r²SCAN+rVV10 relaxation of a slab in our DFT code, 3 runs (40 to 92 atoms): 31 to 125 s each on 16 vCPUs (AMD EPYC).", "r²SCAN+rVV10 single point of a slab in our DFT code, 3 runs (40 to 92 atoms): 19 to 59 s each on 16 vCPUs (AMD EPYC)."]}